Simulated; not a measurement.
{"series": "Pairs of Hf on a site of Al with a defect on a site of O in θ-Al2O3, at the charge 0", "what_changes": "the partner", "about": "These values are gathered from the members' own records, and the series may have further members that aren't given here. A pair of members is compared in the methods that have both. The methods disagree on it if two put it in opposite orders, each by more than any stated margin, and it's otherwise too close to tell if one is within that margin. Signs are counted likewise. A percentage is null where the mean size is within the margin. Agreement between methods doesn't show that they're right.", "quantities": [{"quantity": "the relaxation volume, in Å³", "methods_and_checks": ["Plane-wave PAW DFT, from supercells' stresses, with each method on its own lattice. Against measurements, and as a share of their mean size, HSE06 missed the volumes of 12 dopants in Si, Ge, GaAs and diamond by 20% on average, the pressure shifts of 16 levels in Si, Ge, GaAs and InP by 19%, and the traceless dipoles of 6 defects in Si and diamond by 26%, with every clear sign right. Most of those levels' shifts are largely the band's own. No other host was checked, and so no oxide or nitride."], "members": [{"member": "F on a site of O", "HSE06": 13.5, "DD-r²SCAN": 13.2, "r²SCAN": 13.2}, {"member": "N on a site of O", "HSE06": 13.1, "DD-r²SCAN": 13.1, "r²SCAN": 12.9}, {"member": "a vacancy of O", "HSE06": 6.7, "DD-r²SCAN": 6.7, "r²SCAN": 6.5}], "agreement": {"margin": 0.7, "all methods": {"on_each_member's_sign": {"agree": 3, "disagree": 0}, "on_each_pair's_order": {"agree": 2, "disagree": 0, "too_close_to_tell": 1}}, "DD-r²SCAN against HSE06": {"on_each_member's_sign": {"agree": 3, "disagree": 0}, "on_each_pair's_order": {"agree": 2, "disagree": 0, "too_close_to_tell": 1}, "mean_difference": -0.1, "mean_absolute_difference_as_percent_of_the_mean_size": 0.9, "mean_absolute_difference_in_changes_between_members_as_percent_of_their_mean_size": 4.4}, "r²SCAN against HSE06": {"on_each_member's_sign": {"agree": 3, "disagree": 0}, "on_each_pair's_order": {"agree": 2, "disagree": 0, "too_close_to_tell": 1}, "mean_difference": -0.233, "mean_absolute_difference_as_percent_of_the_mean_size": 2.1, "mean_absolute_difference_in_changes_between_members_as_percent_of_their_mean_size": 1.5}}}]}